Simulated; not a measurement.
{"formula": "Sr2Zn(SeO3)3", "space_group": "P-1", "property": "Bader charges", "method": {"name": "r²SCAN, with Bader's analysis of the density", "program": "our DFT code", "known_error": "In our tests on over 100 crystals, our DFT code's and VASP's mean charges of an element differed by 0.01 e in the median, and by about 0.3 e at most, in perchlorates, where our DFT code's match a calculation with all the electrons."}, "notes": ["A Bader charge is not an oxidation state: in a salt it's usually smaller, and in an alloy it also counts how the atoms share the space.", "Our own script averages the atoms' charges, and gives any maximum of the density on a bond between two like atoms of a non-metal or metalloid to those atoms.", "The remaining notes are on the crystal's structure and ground state.", "The gap in r²SCAN is typically 20 to 30% too narrow, by our tests."], "structure": {"cell": {"a": 7.362, "b": 7.619, "c": 8.743, "alpha": 103.23, "beta": 105.37, "gamma": 95.38}, "sites": [["Sr", "2i", 0.1243, 0.4828, 0.306], ["Sr", "2i", 0.2541, 0.9128, 0.11], ["Zn", "2i", 0.4107, 0.6599, 0.7464], ["Se", "2i", 0.1366, 0.9155, 0.7042], ["Se", "2i", 0.2635, 0.3626, 0.912], ["Se", "2i", 0.4038, 0.2108, 0.5443], ["O", "2i", 0.0093, 0.1245, 0.1811], ["O", "2i", 0.0244, 0.2984, 0.8547], ["O", "2i", 0.1321, 0.6973, 0.5955], ["O", "2i", 0.2734, 0.5902, 0.9135], ["O", "2i", 0.3236, 0.3597, 0.1136], ["O", "2i", 0.3327, 0.4205, 0.5698], ["O", "2i", 0.3538, 0.9448, 0.8482], ["O", "2i", 0.3731, 0.748, 0.3275], ["O", "2i", 0.4365, 0.1824, 0.356]], "relaxed_in": "r²SCAN", "starting_structure": "a guess, made by putting other elements into another crystal's structure, and relaxing or resizing it with learned potentials"}, "values": {"mean_charges_e": {"Sr": 1.7, "Zn": 1.41, "Se": 2.02, "O": -1.21}, "mean_basin_volumes_Å3": {"Sr": 17.1, "Zn": 9.2, "Se": 16.0, "O": 15.0}}, "ground_state": {"method": "r²SCAN", "program": "our DFT code", "energy_above_hull_meV_per_atom": 0, "magnetic_order": "none"}, "run_times": {"this_property": ["Our DFT code, r²SCAN single point with Bader charges (30 atoms, 100 k-points): 30 s on 16 vCPUs (AMD EPYC)."]}}